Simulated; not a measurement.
{"formula": "AgW3O9F", "space_group": "Cc", "property": "Bader charges", "method": {"name": "r²SCAN, with Bader's analysis of the density", "program": "our DFT code", "known_error": "In our tests on over 100 crystals, our DFT code's and VASP's mean charges of an element differed by 0.01 e in the median, and by about 0.3 e at most, in perchlorates, where our DFT code's match a calculation with all the electrons."}, "notes": ["Sites are numbered by element in the order of the structure's list, and are given only where an element's atoms differ by 0.05 e or more.", "A Bader charge is not an oxidation state: in a salt it's usually smaller, and in an alloy it also counts how the atoms share the space.", "Our own script averages the atoms' charges, and gives any maximum of the density on a bond between two like atoms of a non-metal or metalloid to those atoms.", "The values leave out spin–orbit coupling.", "The remaining notes are on the crystal's structure and ground state.", "r²SCAN puts Cu's and Ag's filled d levels too high, so such a compound's gap is typically 0.8 to 1.5 eV too narrow, and can close.", "With spin–orbit coupling a gap in r²SCAN is usually too narrow, so it needn't be nearer the real one than the gap without."], "values": {"mean_charges_e": {"Ag": 0.84, "W": 3.17, "O": -1.07, "F": -0.72}, "charges_of_unlike_sites_e": {"W1": 3.17, "W2": 3.2, "W3": 3.13, "O1": -1.1, "O2": -1.1, "O3": -1.04, "O4": -0.92, "O5": -1.12, "O6": -1.13, "O7": -1.09, "O8": -1.11, "O9": -1.02}, "mean_basin_volumes_Å3": {"Ag": 18.0, "W": 8.9, "O": 14.2, "F": 15.2}}, "structure": {"cell": {"a": 7.431, "b": 12.732, "c": 8.757, "beta": 114.9}, "sites": [["Ag", "4a", 0, 0.1276, 0], ["W", "4a", -0.0014, 0.3717, 0.4805], ["W", "4a", 0.2426, 0.3797, 0.9789], ["W", "4a", 0.2476, 0.1246, 0.4821], ["O", "4a", 0.0186, 0.0859, 0.4951], ["O", "4a", 0.0284, 0.3377, 0.0135], ["O", "4a", 0.141, 0.3752, 0.7563], ["O", "4a", 0.1664, 0.1273, 0.2669], ["O", "4a", 0.2036, 0.4791, 0.5042], ["O", "4a", 0.2046, 0.269, 0.5126], ["O", "4a", 0.3412, 0.2324, 1.0019], ["O", "4a", 0.3505, 0.0178, 0.0125], ["O", "4a", 0.3969, 0.1248, 0.7598], ["F", "4a", 0.4037, 0.3759, 0.2272]], "relaxed_in": "r²SCAN", "starting_structure": "a guess, made by putting other elements into another crystal's structure, and relaxing or resizing it with learned potentials"}, "ground_state": {"method": "r²SCAN", "program": "our DFT code", "energy_above_hull_meV_per_atom": 8, "magnetic_order": "none"}, "run_times": {"this_property": ["Our DFT code, r²SCAN single point with Bader charges (28 atoms, 5×5×5 k-mesh): 31 s on 16 vCPUs (AMD EPYC)."]}}